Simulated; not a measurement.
{"formula": "BaAg3Ge", "space_group": "I4mm", "property": "plasma frequency and Fermi velocity", "method": {"name": "r²SCAN", "program": "The DFT code and BoltzTraP2 26.3.1", "known_error": "In our tests on 28 metals, its plasma frequencies missed the measured ones by 13% in the median and were mostly too high, most of all in the magnets Fe and FeSn, at 1.7 and 2.6 times the measured."}, "notes": ["BoltzTraP2 interpolated the bands from 399 irreducible k-points. The sums over the Fermi surface are at 300 K, without spin–orbit coupling. The plasma frequency is Drude's, unscreened. All electrons are taken to have one mean free path λ, which isn't calculated. Correlations that make electrons heavier are left out."], "values": {"plasma_frequency_eV": 3.41, "rms_fermi_velocity_1e5_m_per_s": 5.38, "resistivity_times_mean_free_path_1e-16_ohm_m2": 25.1, "lowest_plasma_frequency_eV": 3.2, "highest_plasma_frequency_eV": 3.78, "resistivity_times_mean_free_path_along_best_axis_1e-16_ohm_m2": 21.7, "resistivity_times_mean_free_path_along_worst_axis_1e-16_ohm_m2": 27.1}, "structure": {"cell": {"a": 4.834, "c": 10.232}, "sites": [["Ba", "2a", 0, 0, 0], ["Ag", "2a", 0, 0, 0.3855], ["Ag", "4b", 0, 0.5, 0.2401], ["Ge", "2a", 0, 0, 0.6434]], "relaxed_in": "r²SCAN", "starting_structure": "a guess, made by putting other elements into another crystal's structure, and relaxing or resizing it with learned potentials"}, "ground_state": {"method": "r²SCAN", "program": "dft", "energy_above_hull_meV_per_atom": 60, "magnetic_order": "none"}, "notes_on_the_results": {"notes": ["The plasma frequency is 3.20 eV in the ab plane and 3.78 along c, with a root mean square of 3.41. On their own k-mesh, these sums have 0.37 states per eV and atom at the Fermi level.", "The resistivity times λ is 27.1 × 10⁻¹⁶ Ω m² in the ab plane and 21.7 along c, with a harmonic mean of 25.1."]}, "run_times": {"this_property": ["r²SCAN single point with band energies, 4 runs (5 atoms, 400 k-points): from 13 s (bands at 66 k-points) to 35 s (bands at 320 k-points) on 4 vCPUs (AMD EPYC), summing to 1.9 min.", "r²SCAN single point with band energies (5 atoms, 400 k-points, bands at 399 k-points): 16 s on 16 vCPUs (AMD EPYC).", "BoltzTraP2, band interpolation and Boltzmann transport, 3 runs (5 atoms, 3 bands): from 6 s (66 irreducible k-points) to 7 s (180 irreducible k-points) on 4 vCPUs (Intel Xeon), summing to 19 s.", "Together these used 13 vCPU-minutes."]}}